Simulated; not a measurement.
{"subject": "Diffusion of Cl in place of Si, with one Si vacancy, along the (103)[010] symmetric tilt boundary of WSi2 (C11b)", "series": ["Vacancies, alone or with a guest, diffusing along the (103)[010] symmetric tilt boundary of WSi2 (C11b), in which the moving element changes", "Diffusion of Cl in place of Si, with one Si vacancy, along grain boundaries of WSi2 (C11b), in which the boundary changes"], "method": "Plane-wave PAW r²SCAN, at a cutoff of 360 eV, with no spin–orbit coupling, zero-point energy, tunnelling or entropy. The periodic cell has 210 sites and one defect, 10.1 Å from its images. Its size is fixed, as are the atoms at its second boundary, 14.2 Å away. The perfect crystal's cell has 81 sites, and meshes that are about as dense. The perfect crystal's lowest form was also relaxed in r²SCAN in a cell of 432 sites. That changes its lowest energy by -0.59 eV in r²SCAN, -0.48 eV in PBEsol and -0.49 eV in RPBE, and the segregation energies count from there. The perfect crystal's barriers are still the smaller cell's. A learned potential proposed the defect's forms and the hops between them, some of several atoms at once, within about 4.5 Å of the boundary. An optimiser of ours then relaxed on r²SCAN's forces the forms that might be lowest, and the forms and saddles of the lowest routes, aiming at 0.03 eV/Å, on 4 k-points and with a Gaussian smearing of 0.25 eV. Those runs had no spin. It passed by those of the host's hops that the potential, corrected by the case's DFT results, put about 0.3 eV or more under their route's top. Hops in which atoms pass from site to site in a ring round the cell, or that take an antisite about half its width from the rest of the defect, were left out. Each relaxed hop was traced from end to end, in steps that move no atom by more than about 1 Å, so a short one may have no points but its ends and its top. No frequencies were calculated. Each energy is a single point on 19 k-points, with a search for lower electronic states, extrapolated from a smearing of 0.15 eV. There the program solves a few k-points and interpolates to the rest, and the search's trials take a coarser mesh. The other methods are such single points on r²SCAN's deciding structures, on 19 k-points, scaled to their own volume of WSi2: PBEsol (390 eV, lengths × 0.9988) and RPBE (390 eV, lengths × 1.011). Lengths, charges and moments are r²SCAN's. A route is a chain of hops that carries Cl on without end, at least partly along the named direction, and its migration barrier is its highest point over that defect's lowest form. A guest and its vacancy or extra atom travel together, within about half the cell's width, so routes on which they part are left out. Of the host's atoms only Si was sent from site to site, so forms and routes with antisites weren't sought, though any that turned up count. They could raise or lower the barrier. Each migration barrier counts from the lowest state in its own cell, so where the boundary binds the mover it can have a higher one than the crystal and still carry more.", "known_errors": "In random cases without a gap, a second search, twice as hard and on another potential, changed the easiest direction's value by 0.03 eV on average (2% of the mean value), and by over 0.1 eV in 4 of 32, and the other direction's by 0.02 eV on average (1% of the mean value), and by over 0.1 eV in 3 of 32. In tests, mostly of metals' grain boundaries, a new search in a cell of about twice the area changed the easiest direction's value by 0.15 eV on average (8% of the mean value), and by over 0.1 eV in 7 of 12, and the other direction's by 0.13 eV on average (6% of the mean value), and by over 0.1 eV in 3 of 11. One ordered boundary or interface at 0 K isn't a real one, which is more disordered and has many routes. In MoSi2 and WSi2 a defect's energy can converge slowly with the cell's size. So a weak binding's sign may differ at a lower coverage. ", "lab_check": "Too few measurements could be compared to pass or fail our migration barriers in conducting compounds. The mean error of r²SCAN was 1.56 eV for 3 loosely measured activation energies of guests in films of TiN (205% of their size, with all of ours too high). Such measurements disagree widely, and a film may have open gaps between its grains.", "clean_boundary": {"method": "r²SCAN", "crystal": "C11b", "disorientation_deg": 78.16, "energy_J_m2": 0.89, "excess_volume_A": 0.03, "work_of_separation_J_m2": 4.23, "roomiest_hole_radius_A": 1.75, "roomiest_hole_radius_in_the_bulk_A": 1.74, "repeat_in_coincidence_cells": 1, "found_by": "A search of 1,704 trials on interatomic potentials, ranked by the learned PET-MAD, varied the grains' slide, the boundary's number of atoms and its repeat, at the crystal's composition. r²SCAN relaxed the lowest candidates, and this is the lowest of those that ended soundly, or the simplest that ties with it."}, "in_the_perfect_crystal": [{"defect": "Cl in place of Si, with one Si vacancy", "searched": {"PET-MAD": {"starts": 42, "forms": 11, "paths": 21}, "r²SCAN": {"forms": 3, "paths": 2}}, "forms": [{"form": "A", "Cl": {"neighbours_A": {"W": [2.42, 2.42, 2.42, 2.42]}, "next_atom_beyond_those_A": 3.1, "Voronoi_volume_A3": 17.0, "from_the_nearest_Si_site_A": 0.84, "Bader_charge_e": -0.74}, "emptiest_Si_site_before_it_was_emptied": {"neighbours_A": {"Si": [2.58, 2.63, 2.63, 2.63, 2.63, 3.21, 3.21, 3.21, 3.21], "W": [2.61, 2.61, 2.61, 2.61, 2.61]}, "next_atom_beyond_those_A": 4.12, "Voronoi_volume_A3": 13.4}, "nearest_atom_to_that_site_now_A": 1.73, "Cl_to_that_A": 1.73, "over_the_lowest_form_eV": {"r²SCAN": 0.0}}, {"form": "B", "Cl": {"neighbours_A": {"W": [2.43, 2.45, 2.57, 2.98], "Si": [2.52, 2.74, 2.87, 2.88, 2.93]}, "next_atom_beyond_those_A": 3.06, "Voronoi_volume_A3": 16.1, "from_the_nearest_Si_site_A": 0.5, "Bader_charge_e": -0.71}, "emptiest_Si_site_before_it_was_emptied": {"neighbours_A": {"Si": [2.58, 2.63, 2.63, 2.63, 2.63, 3.21, 3.21, 3.21, 3.21], "W": [2.61, 2.61, 2.61, 2.61, 2.61]}, "next_atom_beyond_those_A": 4.12, "Voronoi_volume_A3": 13.4}, "nearest_atom_to_that_site_now_A": 2.16, "Cl_to_that_A": 2.16, "over_the_lowest_form_eV": {"r²SCAN": 0.22}}, {"form": "C", "Cl": {"neighbours_A": {"W": [2.48, 2.48, 2.54, 2.9, 2.9], "Si": [2.56, 2.56, 2.73, 2.84, 2.84]}, "next_atom_beyond_those_A": 3.22, "Voronoi_volume_A3": 14.5, "from_the_nearest_Si_site_A": 0.3, "Bader_charge_e": -0.75}, "emptiest_Si_site_before_it_was_emptied": {"neighbours_A": {"Si": [2.58, 2.63, 2.63, 2.63, 2.63, 3.21, 3.21, 3.21, 3.21], "W": [2.61, 2.61, 2.61, 2.61, 2.61]}, "next_atom_beyond_those_A": 4.12, "Voronoi_volume_A3": 13.4}, "nearest_atom_to_that_site_now_A": 2.44, "Cl_to_that_A": 2.92, "over_the_lowest_form_eV": {"r²SCAN": 1.06}}], "main_hops": [{"hop": 1, "between_forms": ["B", "B"], "atoms_that_move_A": [["Cl", 1.72]], "Cl_at_the_top": {"neighbours_A": {"W": [2.32, 2.32], "Si": [2.69, 2.69, 2.7, 2.7]}, "next_atom_beyond_those_A": 3.27, "Voronoi_volume_A3": 17.2, "Bader_charge_e": -0.73}, "top_over_its_two_ends_eV": {"r²SCAN": [0.71, 0.71]}, "top_over_the_lowest_form_eV": {"r²SCAN": 0.93}}, {"hop": 2, "between_forms": ["B", "C"], "atoms_that_move_A": [["Si", 2.53]], "Si_at_the_top": {"neighbours_A": {"Si": [2.32, 2.45], "W": [2.38, 2.47, 2.58], "Cl": [2.65]}, "next_atom_beyond_those_A": 2.99, "Voronoi_volume_A3": 15.8, "Bader_charge_e": 0.07}, "top_over_its_two_ends_eV": {"r²SCAN": [1.34, 0.51]}, "top_over_the_lowest_form_eV": {"r²SCAN": 1.56}}], "lowest_route_in_any_direction": {"hops_in_a_repeat": 10, "repeat_A": 4.54, "highest_hop": 2, "migration_barrier_eV": {"r²SCAN": 1.56, "PBEsol": 1.37, "RPBE": 1.36}}}], "at_the_boundary": [{"defect": "Cl in place of Si, with one Si vacancy", "searched": {"PET-MAD": {"starts": 118, "forms": 91, "paths": 311}, "r²SCAN": {"forms": 17, "paths": 15, "further_tops_looked_at": 11}}, "forms": [{"form": "A", "Cl": {"height_A": 0.0, "neighbours_A": {"W": [2.41, 2.41], "Si": [2.46]}, "next_atom_beyond_those_A": 2.74, "Voronoi_volume_A3": 16.9, "from_the_nearest_Si_site_A": 0.56, "Bader_charge_e": -0.75}, "emptiest_Si_site_before_it_was_emptied": {"height_A": 0.0, "neighbours_A": {"Si": [2.58, 2.58, 2.67, 2.67, 3.21, 3.21, 3.24, 3.24], "W": [2.58, 2.58, 2.64, 2.64, 2.64, 2.64]}, "next_atom_beyond_those_A": 4.07, "Voronoi_volume_A3": 13.5}, "nearest_atom_to_that_site_now_A": 2.16, "Cl_to_that_A": 2.16, "over_the_lowest_form_eV": {"r²SCAN": 0.0}}, {"form": "B", "Cl": {"height_A": 0.83, "neighbours_A": {"W": [2.4, 2.4, 2.41, 2.41]}, "next_atom_beyond_those_A": 3.03, "Voronoi_volume_A3": 17.4, "from_the_nearest_Si_site_A": 0.98, "Bader_charge_e": -0.75}, "emptiest_Si_site_before_it_was_emptied": {"height_A": 2.03, "neighbours_A": {"Si": [2.58, 2.62, 2.62, 2.63, 2.63, 3.2, 3.21, 3.21, 3.21], "W": [2.61, 2.61, 2.61, 2.62, 2.62]}, "next_atom_beyond_those_A": 4.06, "Voronoi_volume_A3": 13.5}, "nearest_atom_to_that_site_now_A": 1.61, "Cl_to_that_A": 1.61, "over_the_lowest_form_eV": {"r²SCAN": 0.28}}, {"form": "C", "Cl": {"height_A": 0.15, "neighbours_A": {"Si": [2.52, 2.75, 2.78, 2.86, 2.93, 2.96, 3.15], "W": [2.54, 2.55, 2.7, 2.98]}, "next_atom_beyond_those_A": 3.36, "Voronoi_volume_A3": 16.3, "from_the_nearest_Si_site_A": 0.32, "Bader_charge_e": -0.71}, "emptiest_Si_site_before_it_was_emptied": {"height_A": 2.03, "neighbours_A": {"Si": [2.59, 2.62, 2.62, 2.63, 2.63, 3.21, 3.21, 3.22, 3.24], "W": [2.61, 2.61, 2.62, 2.62, 2.62]}, "next_atom_beyond_those_A": 4.05, "Voronoi_volume_A3": 13.5}, "nearest_atom_to_that_site_now_A": 2.35, "Cl_to_that_A": 2.35, "over_the_lowest_form_eV": {"r²SCAN": 0.94}}, {"form": "D", "Cl": {"height_A": 1.7, "neighbours_A": {"W": [2.45, 2.49, 2.63, 2.97], "Si": [2.53, 2.73, 2.88, 2.9, 2.92]}, "next_atom_beyond_those_A": 3.1, "Voronoi_volume_A3": 16.4, "from_the_nearest_Si_site_A": 0.53, "Bader_charge_e": -0.72}, "emptiest_Si_site_before_it_was_emptied": {"height_A": 0.0, "neighbours_A": {"W": [2.6, 2.6, 2.63, 2.63], "Si": [2.62, 2.62, 2.62, 2.62, 2.67, 2.67, 3.2, 3.2, 3.21, 3.21]}, "next_atom_beyond_those_A": 4.07, "Voronoi_volume_A3": 13.6}, "nearest_atom_to_that_site_now_A": 2.13, "Cl_to_that_A": 2.13, "over_the_lowest_form_eV": {"r²SCAN": 1.29}}, {"form": "E", "Cl": {"height_A": 2.13, "neighbours_A": {"W": [2.49, 2.5, 2.51, 2.9, 2.91], "Si": [2.57, 2.6, 2.77, 2.77, 2.79, 3.05]}, "next_atom_beyond_those_A": 3.18, "Voronoi_volume_A3": 14.2, "from_the_nearest_Si_site_A": 0.24, "Bader_charge_e": -0.72}, "emptiest_Si_site_before_it_was_emptied": {"height_A": 0.0, "neighbours_A": {"Si": [2.58, 2.58, 2.67, 2.67, 3.21, 3.21, 3.24, 3.24], "W": [2.58, 2.58, 2.64, 2.64, 2.64, 2.64]}, "next_atom_beyond_those_A": 4.07, "Voronoi_volume_A3": 13.5}, "nearest_atom_to_that_site_now_A": 2.42, "Cl_to_that_A": 4.03, "over_the_lowest_form_eV": {"r²SCAN": 1.58}}, {"form": "F", "Cl": {"height_A": 2.11, "neighbours_A": {"W": [2.46, 2.65, 2.7, 2.74, 2.8], "Si": [2.64, 2.65, 2.68, 2.68, 2.81, 3.15, 3.2, 3.22, 3.24]}, "next_atom_beyond_those_A": 3.96, "Voronoi_volume_A3": 14.3, "from_the_nearest_Si_site_A": 0.16, "Bader_charge_e": -0.7}, "emptiest_Si_site_before_it_was_emptied": {"height_A": 0.0, "neighbours_A": {"W": [2.6, 2.6, 2.63, 2.63], "Si": [2.62, 2.62, 2.62, 2.62, 2.67, 2.67, 3.2, 3.2, 3.21, 3.21]}, "next_atom_beyond_those_A": 4.07, "Voronoi_volume_A3": 13.6}, "nearest_atom_to_that_site_now_A": 2.45, "Cl_to_that_A": 4.69, "over_the_lowest_form_eV": {"r²SCAN": 2.36}}, {"form": "G", "Cl": {"height_A": 2.12, "neighbours_A": {"W": [2.45, 2.47, 2.54, 3.0, 3.02], "Si": [2.52, 2.55, 2.77, 2.84, 2.87]}, "next_atom_beyond_those_A": 3.2, "Voronoi_volume_A3": 14.6, "from_the_nearest_Si_site_A": 0.38, "Bader_charge_e": -0.77}, "emptiest_Si_site_before_it_was_emptied": {"height_A": 2.03, "neighbours_A": {"Si": [2.58, 2.62, 2.62, 2.63, 2.63, 3.2, 3.21, 3.21, 3.21], "W": [2.61, 2.61, 2.61, 2.62, 2.62]}, "next_atom_beyond_those_A": 4.06, "Voronoi_volume_A3": 13.5}, "nearest_atom_to_that_site_now_A": 2.43, "Cl_to_that_A": 2.85, "over_the_lowest_form_eV": {"r²SCAN": 2.37}}, {"form": "H", "Cl": {"height_A": 2.09, "neighbours_A": {"W": [2.5, 2.52, 2.53, 2.83, 2.83], "Si": [2.62, 2.62, 2.74, 2.77, 2.77, 3.06]}, "next_atom_beyond_those_A": 3.17, "Voronoi_volume_A3": 14.1, "from_the_nearest_Si_site_A": 0.24, "Bader_charge_e": -0.71}, "emptiest_Si_site_before_it_was_emptied": {"height_A": 2.03, "neighbours_A": {"Si": [2.59, 2.62, 2.62, 2.63, 2.63, 3.21, 3.21, 3.22, 3.24], "W": [2.61, 2.61, 2.62, 2.62, 2.62]}, "next_atom_beyond_those_A": 4.05, "Voronoi_volume_A3": 13.5}, "nearest_atom_to_that_site_now_A": 2.42, "Cl_to_that_A": 4.13, "over_the_lowest_form_eV": {"r²SCAN": 2.48}}], "main_hops": [{"hop": 1, "between_forms": ["D", "C"], "atoms_that_move_A": [["Cl", 1.88]], "Cl_at_the_top": {"height_A": 0.99, "neighbours_A": {"W": [2.37, 2.41], "Si": [2.58, 2.65, 2.76, 2.78]}, "next_atom_beyond_those_A": 3.09, "Voronoi_volume_A3": 17.4, "Bader_charge_e": -0.75}, "top_over_its_two_ends_eV": {"r²SCAN": [0.46, 0.81]}, "top_over_the_lowest_form_eV": {"r²SCAN": 1.75}}, {"hop": 2, "between_forms": ["B", "F"], "atoms_that_move_A": [["Si", 2.66], ["Cl", 1.76]], "Cl_at_the_top": {"height_A": 1.86, "neighbours_A": {"W": [2.46, 2.53, 2.56, 2.64, 2.8], "Si": [2.79, 2.79, 2.81, 2.85, 2.86]}, "next_atom_beyond_those_A": 3.17, "Voronoi_volume_A3": 14.6, "Bader_charge_e": -0.72}, "top_over_its_two_ends_eV": {"r²SCAN": [2.39, 0.31]}, "top_over_the_lowest_form_eV": {"r²SCAN": 2.67}}, {"hop": 3, "between_forms": ["D", "H"], "atoms_that_move_A": [["Si", 2.31]], "Si_at_the_top": {"height_A": 0.56, "neighbours_A": {"Si": [2.4, 2.67, 2.75, 2.96, 3.02], "W": [2.45, 2.47, 2.64], "Cl": [2.76]}, "next_atom_beyond_those_A": 3.14, "Voronoi_volume_A3": 15.8, "Bader_charge_e": 0.03}, "top_over_its_two_ends_eV": {"r²SCAN": [1.41, 0.22]}, "top_over_the_lowest_form_eV": {"r²SCAN": 2.7}}, {"hop": 4, "between_forms": ["E", "G"], "atoms_that_move_A": [["Si", 2.29]], "Si_at_the_top": {"height_A": 0.89, "neighbours_A": {"W": [2.38, 2.4, 2.4, 2.41]}, "next_atom_beyond_those_A": 3.0, "Voronoi_volume_A3": 17.5, "Bader_charge_e": 0.02}, "top_over_its_two_ends_eV": {"r²SCAN": [1.55, 0.76]}, "top_over_the_lowest_form_eV": {"r²SCAN": 3.13}}], "lowest_route_along_[010]": {"hops_in_a_repeat": 6, "repeat_A": {"[010]": 3.21, "[-301]": 0.0}, "highest_hop": 3, "migration_barrier_eV": {"r²SCAN": 2.7, "PBEsol": 2.39, "RPBE": 2.47}}, "lowest_route_along_[-301]": {"hops_in_a_repeat": 16, "repeat_A": {"[010]": 1.61, "[-301]": 6.2}, "highest_hop": 4, "migration_barrier_eV": {"r²SCAN": 3.13, "PBEsol": 2.91, "RPBE": 2.86}}}], "result": {"in the perfect crystal": {"migration_barrier_eV": {"r²SCAN": 1.56, "PBEsol": 1.37, "RPBE": 1.36}}, "along [010]": {"migration_barrier_eV": {"r²SCAN": 2.7, "PBEsol": 2.39, "RPBE": 2.47}}, "along [-301]": {"migration_barrier_eV": {"r²SCAN": 3.13, "PBEsol": 2.91, "RPBE": 2.86}}, "segregation_energy_eV_negative_if_bound": {"r²SCAN": -1.64, "PBEsol": -1.68, "RPBE": -1.61}, "easiest_top_over_the_lowest_state_in_the_perfect_crystal_eV": {"r²SCAN": 1.06, "PBEsol": 0.72, "RPBE": 0.85}, "easiest_direction_less_the_perfect_crystal_eV": {"r²SCAN": 1.14, "PBEsol": 1.03, "RPBE": 1.11}, "agreement": "The methods agree on the sign. In r²SCAN, PBEsol and RPBE the migration barrier is higher along the boundary. They span 0.11 eV, or 10% of the largest.", "with_the_segregation_energy_counted": {"about": "That difference plus the segregation energy is the change in the activation energy of the flux that this defect carries, while it's dilute and in equilibrium with the perfect crystal. A strongly bound one soon fills its sites, and then gains less. Another defect may carry more.", "easiest_direction_less_the_perfect_crystal_eV": {"r²SCAN": -0.5, "PBEsol": -0.65, "RPBE": -0.5}, "agreement": "The methods agree on the sign. In r²SCAN, PBEsol and RPBE that flux has a lower activation energy along the boundary. They span 0.15 eV, or 23% of the largest."}, "log10_rates": {"about": "The common logarithm of (kT/h) exp(−E/kT), per second, with that migration barrier as E. The prefactor is assumed, and entropies and correlation are left out, so it may be off by a few powers of ten. It's for a defect that is already there.", "at_100_C": {"easiest direction": {"r²SCAN": -23.6, "PBEsol": -19.4, "RPBE": -20.5, "spread": 4.2}, "perfect crystal": {"r²SCAN": -8.2, "PBEsol": -5.6, "RPBE": -5.5, "spread": 2.7}}, "at_400_C": {"easiest direction": {"r²SCAN": -7.1, "PBEsol": -4.7, "RPBE": -5.3, "spread": 2.4}, "perfect crystal": {"r²SCAN": 1.5, "PBEsol": 2.9, "RPBE": 3.0, "spread": 1.5}}}}, "structures": {"of": "Cl in place of Si, with one Si vacancy, at the boundary, relaxed in r²SCAN", "cell_A": [[8.029, -6.1993, 0.0], [8.029, 6.1993, 0.0], [0.0, 0.0, 28.3494]], "boundary_at_z_A": 14.17, "symbols": "W W W W W Si Si Si Si Si Si Si Si Si Si W W W W W W W W W W W W W W W W W W W W W W W W W W W W W W W W W W W W W W W W W W W W W W W W W W W W W W W W W W W W W W W W W Si Si Si Si Si Si Si Si Si Si Si Si Si Si Si Si Si Si Si Si Si Si Si Si Si Si Si Si Si Si Si Si Si Si Si Si Si Si Si Si Si Si Si Si Si Si Si Si Si Si Si Si Si Si Si Si Si Si Si Si Si Si Si Si Si Si Si Si Si Si Si Si Si Si Si Si Si Si Si Si Si Si Si Si Si Si Si Si Si Si Si Si Si Si Si Si Si Si Si Si Si Si Si Si Si Si Si Si Si Si Si Si Si Si Si Si Si Si Si Si Si Si Si Si Si Si Si Si Cl", "lowest_form_A": [[1.61, 2.52, 0.0], [4.82, 2.52, 0.0], [8.03, 2.52, 0.0], [11.24, 2.52, 0.0], [14.45, 2.52, 0.0], [0.0, 0.5, 0.0], [0.0, 4.56, 0.0], [3.21, 0.5, 0.0], [3.21, 4.56, 0.0], [6.42, 0.5, 0.0], [6.42, 4.56, 0.0], [9.64, 0.5, 0.0], [9.64, 4.56, 0.0], [12.85, 0.5, 0.0], [12.85, 4.56, 0.0], [1.61, 0.03, 2.04], [0.0, 3.75, 4.05], [0.0, 1.26, 6.07], [1.6, 4.97, 8.09], [1.6, 2.48, 10.11], [-0.0, 6.2, 12.12], [-0.05, 3.79, 14.18], [-0.0, 6.2, 16.23], [1.6, 2.49, 18.24], [1.6, 4.97, 20.26], [0.0, 1.26, 22.28], [0.0, 3.75, 24.3], [1.6, 0.03, 26.31], [4.82, 0.03, 2.04], [3.21, 3.75, 4.05], [3.21, 1.26, 6.07], [4.82, 4.96, 8.09], [4.82, 2.47, 10.11], [3.2, 6.2, 12.13], [3.28, 3.81, 14.18], [3.2, 6.2, 16.22], [4.81, 2.47, 18.24], [4.82, 4.96, 20.26], [3.21, 1.26, 22.28], [3.21, 3.75, 24.3], [4.82, 0.03, 26.31], [8.03, 0.03, 2.04], [6.42, 3.75, 4.05], [6.42, 1.26, 6.07], [8.02, 4.96, 8.08], [8.03, 2.49, 10.12], [6.38, 6.2, 12.1], [6.41, 3.67, 14.18], [6.38, 6.2, 16.25], [8.03, 2.49, 18.23], [8.02, 4.96, 20.27], [6.42, 1.26, 22.28], [6.42, 3.75, 24.3], [8.03, 0.03, 26.31], [11.24, 0.03, 2.04], [9.64, 3.75, 4.04], [9.64, 1.26, 6.07], [11.25, 4.96, 8.08], [11.25, 2.47, 10.11], [9.67, 6.17, 12.05], [9.68, 3.68, 14.18], [9.67, 6.17, 16.3], [11.25, 2.47, 18.24], [11.25, 4.96, 20.27], [9.63, 1.26, 22.28], [9.63, 3.75, 24.3], [11.24, 0.03, 26.31], [14.45, 0.03, 2.04], [12.85, 3.75, 4.05], [12.85, 1.26, 6.07], [14.45, 4.97, 8.09], [14.45, 2.48, 10.11], [12.84, 6.18, 12.14], [12.87, 3.69, 14.18], [12.84, 6.18, 16.2], [14.45, 2.48, 18.24], [14.45, 4.97, 20.26], [12.85, 1.26, 22.28], [12.85, 3.75, 24.3], [14.45, 0.03, 26.31], [1.61, 4.17, 2.03], [0.0, 2.09, 2.03], [1.61, 5.8, 4.05], [1.61, 1.69, 4.06], [1.61, 3.32, 6.07], [0.0, 5.4, 6.09], [1.6, 0.82, 8.09], [0.0, 2.91, 8.11], [0.01, 4.54, 10.12], [0.0, 0.4, 10.13], [1.6, 4.09, 12.2], [-0.06, 2.05, 12.11], [1.61, 5.74, 14.18], [-0.06, 2.05, 16.24], [1.6, 4.09, 16.15], [0.0, 0.4, 18.22], [0.01, 4.54, 18.23], [-0.0, 2.91, 20.24], [1.6, 0.82, 20.26], [0.0, 5.4, 22.26], [1.6, 3.32, 22.28], [1.61, 1.69, 24.29], [1.61, 5.8, 24.3], [0.0, 2.09, 26.32], [1.61, 4.17, 26.32], [4.82, 4.17, 2.03], [3.21, 2.09, 2.03], [4.82, 5.8, 4.05], [4.82, 1.69, 4.06], [4.82, 3.32, 6.07], [3.21, 5.4, 6.09], [4.82, 0.83, 8.09], [3.21, 2.91, 8.11], [3.2, 4.54, 10.12], [3.2, 0.41, 10.13], [4.84, 4.15, 12.14], [3.25, 2.09, 12.12], [4.84, 5.71, 14.18], [4.78, 1.69, 14.18], [3.25, 2.09, 16.23], [4.84, 4.15, 16.21], [3.2, 0.41, 18.22], [3.2, 4.54, 18.23], [3.21, 2.91, 20.24], [4.82, 0.83, 20.26], [3.21, 5.4, 22.26], [4.82, 3.32, 22.28], [4.82, 1.69, 24.29], [4.82, 5.8, 24.3], [3.21, 2.09, 26.32], [4.82, 4.17, 26.32], [8.03, 4.17, 2.03], [6.42, 2.09, 2.03], [8.03, 5.8, 4.05], [8.03, 1.69, 4.06], [8.03, 3.32, 6.06], [6.42, 5.39, 6.08], [8.03, 0.83, 8.1], [6.43, 2.91, 8.11], [6.43, 4.54, 10.13], [6.42, 0.43, 10.13], [8.02, 4.22, 12.26], [6.44, 2.07, 12.16], [8.03, 1.67, 14.18], [6.44, 2.07, 16.19], [8.02, 4.22, 16.09], [6.42, 0.43, 18.22], [6.43, 4.54, 18.22], [6.43, 2.91, 20.24], [8.03, 0.83, 20.25], [6.42, 5.39, 22.26], [8.03, 3.32, 22.28], [8.03, 1.69, 24.29], [8.03, 5.8, 24.3], [6.42, 2.09, 26.32], [8.03, 4.17, 26.32], [11.24, 4.17, 2.03], [9.64, 2.09, 2.03], [11.24, 5.8, 4.05], [11.24, 1.69, 4.06], [11.24, 3.32, 6.06], [9.64, 5.4, 6.08], [11.24, 0.82, 8.09], [9.64, 2.91, 8.11], [9.63, 4.53, 10.12], [9.64, 0.43, 10.13], [11.24, 4.12, 12.14], [9.62, 2.06, 12.15], [11.32, 5.65, 14.18], [11.23, 1.67, 14.18], [9.62, 2.06, 16.2], [11.24, 4.12, 16.21], [9.64, 0.43, 18.22], [9.63, 4.53, 18.23], [9.64, 2.91, 20.24], [11.24, 0.82, 20.26], [9.64, 5.4, 22.26], [11.24, 3.32, 22.29], [11.24, 1.69, 24.29], [11.24, 5.8, 24.3], [9.64, 2.09, 26.32], [11.24, 4.17, 26.32], [14.45, 4.17, 2.03], [12.85, 2.09, 2.03], [14.45, 5.8, 4.05], [14.45, 1.69, 4.06], [14.45, 3.32, 6.07], [12.85, 5.4, 6.08], [14.45, 0.82, 8.09], [12.84, 2.91, 8.1], [12.85, 4.54, 10.11], [12.86, 0.41, 10.14], [14.44, 4.14, 12.13], [12.84, 2.04, 12.16], [14.47, 5.73, 14.18], [14.53, 1.66, 14.18], [12.84, 2.04, 16.18], [14.44, 4.14, 16.22], [12.86, 0.41, 18.21], [12.85, 4.54, 18.24], [12.84, 2.91, 20.25], [14.45, 0.82, 20.26], [12.85, 5.4, 22.26], [14.45, 3.32, 22.28], [14.45, 1.69, 24.29], [14.45, 5.8, 24.3], [12.85, 2.09, 26.32], [14.45, 4.17, 26.32], [1.46, 1.1, 14.18]], "top_of_the_easiest_route_A": [[1.61, 2.52, 0.0], [4.82, 2.52, 0.0], [8.03, 2.52, 0.0], [11.24, 2.52, 0.0], [14.45, 2.52, 0.0], [0.0, 0.5, 0.0], [0.0, 4.56, 0.0], [3.21, 0.5, 0.0], [3.21, 4.56, 0.0], [6.42, 0.5, 0.0], [6.42, 4.56, 0.0], [9.64, 0.5, 0.0], [9.64, 4.56, 0.0], [12.85, 0.5, 0.0], [12.85, 4.56, 0.0], [1.6, 0.03, 2.04], [-0.0, 3.75, 4.05], [0.0, 1.26, 6.07], [1.61, 4.96, 8.1], [1.59, 2.5, 10.15], [0.02, 6.21, 12.14], [0.0, 3.8, 14.1], [0.0, 6.21, 16.22], [1.64, 2.48, 18.26], [1.6, 4.96, 20.26], [0.0, 1.25, 22.28], [0.0, 3.74, 24.3], [1.61, 0.03, 26.31], [4.81, 0.03, 2.04], [3.21, 3.75, 4.05], [3.21, 1.26, 6.08], [4.81, 4.96, 8.09], [4.8, 2.47, 10.13], [3.25, 6.23, 12.13], [3.22, 3.72, 14.18], [3.19, 6.19, 16.22], [4.83, 2.46, 18.23], [4.82, 4.95, 20.26], [3.22, 1.25, 22.28], [3.21, 3.74, 24.3], [4.82, 0.03, 26.31], [8.02, 0.03, 2.04], [6.42, 3.75, 4.05], [6.42, 1.26, 6.08], [8.02, 4.97, 8.1], [8.03, 2.48, 10.12], [6.41, 6.14, 12.13], [6.43, 3.7, 14.18], [6.38, 6.13, 16.24], [8.04, 2.47, 18.24], [8.04, 4.97, 20.25], [6.43, 1.25, 22.28], [6.43, 3.74, 24.3], [8.04, 0.03, 26.31], [11.23, 0.03, 2.04], [9.63, 3.75, 4.05], [9.63, 1.26, 6.08], [11.23, 4.98, 8.1], [11.24, 2.48, 10.12], [9.64, 6.17, 12.11], [9.63, 3.71, 14.17], [9.68, 6.12, 16.21], [11.24, 2.46, 18.23], [11.25, 4.95, 20.26], [9.64, 1.25, 22.28], [9.64, 3.74, 24.3], [11.25, 0.03, 26.31], [14.44, 0.03, 2.04], [12.84, 3.75, 4.05], [12.84, 1.26, 6.06], [14.45, 4.98, 8.09], [14.41, 2.5, 10.06], [12.84, 6.21, 12.15], [12.85, 3.72, 14.17], [12.87, 6.19, 16.21], [14.42, 2.48, 18.28], [14.46, 4.96, 20.26], [12.85, 1.25, 22.28], [12.85, 3.74, 24.3], [14.46, 0.03, 26.31], [1.6, 4.18, 2.02], [-0.0, 2.1, 2.03], [1.6, 5.81, 4.05], [1.6, 1.69, 4.06], [1.6, 3.32, 6.06], [-0.0, 5.4, 6.09], [1.6, 0.84, 8.1], [-0.01, 2.91, 8.1], [-0.01, 4.54, 10.12], [-0.04, 0.4, 10.11], [1.72, 4.26, 12.14], [1.62, 5.76, 14.2], [1.4, 1.89, 14.74], [1.53, 4.1, 16.21], [0.0, 0.5, 18.13], [-0.0, 4.47, 18.21], [0.01, 2.89, 20.24], [1.6, 0.82, 20.24], [0.0, 5.39, 22.26], [1.61, 3.31, 22.28], [1.61, 1.68, 24.28], [1.61, 5.8, 24.3], [0.0, 2.09, 26.32], [1.61, 4.17, 26.32], [4.81, 4.18, 2.02], [3.21, 2.1, 2.03], [4.81, 5.81, 4.05], [4.81, 1.69, 4.06], [4.81, 3.32, 6.06], [3.21, 5.4, 6.08], [4.81, 0.83, 8.09], [3.22, 2.91, 8.1], [3.23, 4.55, 10.1], [3.2, 0.42, 10.14], [4.84, 4.15, 12.15], [3.23, 2.05, 12.19], [4.82, 5.73, 14.19], [4.81, 1.68, 14.2], [3.26, 2.05, 16.25], [4.83, 4.15, 16.23], [3.21, 0.4, 18.23], [3.21, 4.53, 18.24], [3.2, 2.89, 20.23], [4.82, 0.82, 20.26], [3.21, 5.39, 22.26], [4.82, 3.31, 22.28], [4.82, 1.68, 24.28], [4.82, 5.8, 24.3], [3.22, 2.09, 26.32], [4.82, 4.17, 26.32], [8.02, 4.18, 2.02], [6.42, 2.1, 2.03], [8.02, 5.81, 4.05], [8.02, 1.69, 4.06], [8.02, 3.32, 6.07], [6.42, 5.4, 6.08], [8.03, 0.83, 8.09], [6.42, 2.91, 8.11], [6.41, 4.53, 10.11], [6.42, 0.43, 10.13], [8.03, 4.12, 12.17], [6.42, 2.06, 12.16], [8.0, 5.79, 14.22], [8.03, 1.68, 14.19], [6.43, 2.05, 16.21], [8.03, 4.13, 16.22], [6.44, 0.4, 18.23], [6.44, 4.54, 18.25], [6.43, 2.9, 20.24], [8.03, 0.82, 20.26], [6.43, 5.39, 22.26], [8.03, 3.32, 22.28], [8.03, 1.68, 24.28], [8.03, 5.8, 24.3], [6.43, 2.09, 26.32], [8.03, 4.17, 26.32], [11.24, 4.18, 2.03], [9.63, 2.1, 2.03], [11.24, 5.81, 4.05], [11.24, 1.69, 4.06], [11.24, 3.32, 6.07], [9.63, 5.4, 6.09], [11.24, 0.83, 8.09], [9.64, 2.91, 8.12], [9.64, 4.55, 10.13], [9.64, 0.43, 10.13], [11.24, 4.13, 12.15], [9.65, 2.06, 12.16], [11.24, 5.74, 14.17], [11.26, 1.68, 14.19], [9.64, 2.05, 16.21], [11.26, 4.12, 16.21], [9.63, 0.41, 18.23], [9.63, 4.54, 18.24], [9.64, 2.9, 20.24], [11.24, 0.82, 20.26], [9.64, 5.39, 22.26], [11.25, 3.31, 22.28], [11.25, 1.68, 24.28], [11.24, 5.8, 24.3], [9.64, 2.09, 26.32], [11.24, 4.17, 26.32], [14.45, 4.18, 2.02], [12.84, 2.1, 2.03], [14.45, 5.81, 4.05], [14.45, 1.69, 4.06], [14.45, 3.32, 6.06], [12.84, 5.4, 6.08], [14.44, 0.84, 8.08], [12.85, 2.9, 8.11], [12.83, 4.54, 10.1], [12.85, 0.42, 10.12], [14.39, 4.2, 12.12], [12.94, 2.05, 12.18], [14.46, 5.74, 14.2], [14.53, 1.67, 14.32], [12.91, 2.04, 16.22], [14.54, 4.05, 16.18], [12.85, 0.41, 18.24], [12.86, 4.53, 18.23], [12.87, 2.89, 20.23], [14.47, 0.82, 20.25], [12.85, 5.39, 22.26], [14.46, 3.31, 22.28], [14.46, 1.68, 24.28], [14.46, 5.8, 24.3], [12.85, 2.09, 26.32], [14.46, 4.17, 26.32], [0.25, 2.13, 12.24]]}, "run_times": ["search for forms and paths on the learned potential PET-MAD (209 atoms): 1,631 s on 16 vCPUs (AMD EPYC).", "r²SCAN relaxations of forms, paths and saddles in the DFT code, 10 runs (209 atoms): 32 to 160 s each on one H100.", "force constants on the learned potential PET-MAD, from which DFT's optimiser starts, 7 runs (209 atoms): 85 to 579 s each on 8 vCPUs (AMD EPYC, Intel Xeon).", "search for forms and paths on the learned potential PET-MAD, 12 runs (80 to 209 atoms): 2 to 1,294 s each on 8 vCPUs (AMD EPYC, Intel Xeon).", "r²SCAN single point, with a search for lower electronic states, in the DFT code, 15 runs (209 to 432 atoms): 31 to 55 s each on one H100.", "PBEsol stresses of the perfect crystal, for its lattice, in the DFT code (3 atoms): 22 s on 16 vCPUs (AMD EPYC).", "PBEsol single point, with a search for lower electronic states, in the DFT code, 5 runs (209 to 432 atoms): 23 to 32 s each on one H100.", "RPBE stresses of the perfect crystal, for its lattice, in the DFT code (3 atoms): 25 s on 16 vCPUs (AMD EPYC).", "RPBE single point, with a search for lower electronic states, in the DFT code, 5 runs (209 to 432 atoms): 24 to 35 s each on one H100.", "PBEsol single point, with a search for lower electronic states, in the DFT code (210 atoms): 1,550 s on 16 vCPUs (Intel Xeon).", "RPBE single point, with a search for lower electronic states, in the DFT code (210 atoms): 384 s on 16 vCPUs (Intel Xeon).", "r²SCAN relaxations of forms, paths and saddles in the DFT code, 3 runs (80 atoms): 278 to 447 s each on 8 vCPUs (Intel Xeon).", "r²SCAN single point, with a search for lower electronic states, in the DFT code, 7 runs (80 to 81 atoms): 224 to 698 s each on 8 vCPUs (AMD EPYC, AMD EPYC 9755, Intel Xeon).", "PBEsol single point, with a search for lower electronic states, in the DFT code, 4 runs (80 to 81 atoms): 89 to 168 s each on 8 vCPUs (AMD EPYC, AMD EPYC 9755).", "RPBE single point, with a search for lower electronic states, in the DFT code, 4 runs (80 to 81 atoms): 149 to 192 s each on 8 vCPUs (AMD EPYC).", "r²SCAN relaxation (80 atoms): 43 s on 8 vCPUs (AMD EPYC).", "r²SCAN relaxation (431 atoms): 20 s on one H100."]}